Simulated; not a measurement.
{"formula": "Sr2SnTe4", "space_group": "Ama2", "property": "orbital make-up of the electronic states", "method": {"name": "r²SCAN+rVV10, with Löwdin's projections of the states", "program": "our DFT code", "known_error": "In our tests on 61 crystals, our DFT code and VASP agreed within 0.05 eV on a centre and 1 point on a share nine times in ten, but another choice of orbitals often changes a share by 10 to 60% of itself, and typically moves a centre by 0.1 eV, or by 0.3 for an early metal's d and 0.7 for a metal's p."}, "notes": ["Our DFT code projects the states on free atoms' orbitals, made orthogonal by Löwdin's method, and our own script averages over energy, so counts and shares are approximate.", "A shell's centre is the mean energy of the middle 80% of its filled states, over all its element's atoms, and its marks are the means around their 10% and 90% points. Its count includes its share of the bonds, so a formally empty shell has one too.", "Energies are from the valence-band top, and states are counted down to −17 eV. A shell may have gaps between its marks, so its centre is a mean and needn't be a level. Weight in a distant band can pull a mark far out, and the centre too.", "The shares of the highest filled and the lowest empty state are means over any states that are degenerate with them. Those within 0.3 eV can differ, since a flatter band nearby can outweigh that state.", "The rest of the states lies in shells that aren't named, such as most elements' outer s, or in no orbital, as between the atoms. Most metals' empty p shells aren't projected on, so their neighbours' counts and shares take in part of that weight.", "The empty d shell of Sr is projected on for the shares, and not for the counts.", "The d shell of Sr is wide enough to take in part of the neighbours' states, so its weight in the filled states can be too high.", "These states are calculated without spin–orbit coupling, which would split Sn 5p and Te 5p.", "The remaining notes are on the crystal's structure and ground state.", "Without spin–orbit coupling, a narrow gap in r²SCAN+rVV10 of a compound of Sb, Te, Hg or Tl can be too wide as well as too narrow.", "With spin–orbit coupling a gap in r²SCAN+rVV10 is usually too narrow, so it needn't be nearer the real one than the gap without."], "values": {"filled_shells": {"Sn 5s": {"electrons_per_atom": 1.4, "centre_eV": -7.63, "lower_mark_eV": -11.3, "upper_mark_eV": -5.4}, "Sn 5p": {"electrons_per_atom": 2.3, "centre_eV": null, "lower_mark_eV": null, "upper_mark_eV": -1.4}, "Te 5s": {"electrons_per_atom": 1.8, "centre_eV": -10.24, "lower_mark_eV": -11.2, "upper_mark_eV": -7.3}, "Te 5p": {"electrons_per_atom": 4.8, "centre_eV": -1.59, "lower_mark_eV": -3.6, "upper_mark_eV": -0.3}}, "shares_within_0.3_eV_of_the_valence_band_top_percent": {"Te 5p": 88, "Sr 4d": 8, "Sn 5p": 2, "Te 5s": 1, "the rest": 2}, "shares_within_0.3_eV_of_the_conduction_band_bottom_percent": {"Te 5p": 46, "Sn 5s": 36, "Sr 4d": 12, "Sn 5p": 1, "the rest": 4}, "shares_of_the_highest_filled_state_percent": {"Te 5p": 91, "Sr 4d": 6, "Sn 5p": 1, "Te 5s": 1, "the rest": 2}, "shares_of_the_lowest_empty_state_percent": {"Te 5p": 42, "Sn 5s": 39, "Sr 4d": 13, "Sn 5p": 1, "the rest": 4}}, "structure": {"cell": {"a": 11.284, "b": 11.349, "c": 8.068}, "sites": [["Sr", "4a", 0, 0, 0], ["Sr", "4b", 0.25, 0.2034, 0.4517], ["Sn", "4b", 0.25, 0.2764, 0.9721], ["Te", "4b", 0.25, 0.0628, 0.8021], ["Te", "4b", 0.25, 0.4452, 0.7276], ["Te", "8c", 0.0482, 0.2786, 0.1645]], "relaxed_in": "r²SCAN+rVV10", "starting_structure": "a guess, made by putting other elements into another crystal's structure, and relaxing or resizing it with learned potentials"}, "ground_state": {"method": "r²SCAN+rVV10", "program": "our DFT code", "energy_above_hull_meV_per_atom": 48, "magnetic_order": "none"}, "notes_on_the_results": {"notes": ["Part of Sn 5p lies far down, among the s bands, which pull its lower mark down to −10.3 eV, and can pull its centre too, which comes out at −4.13 eV, so neither is given as a value."]}, "run_times": {"this_property": ["Our DFT code, r²SCAN+rVV10 single point with density of states, 2 runs (14 atoms, 48 k-points, 405-point k-mesh for the density of states): 66 to 76 s each on 16 vCPUs (AMD EPYC).", "Of these, the runs added for the analysis of the shells (methods run: r²SCAN+rVV10) used 18 vCPU-minutes.", "Of these, the runs added for the analysis of the band edges (methods run: r²SCAN+rVV10) used 20 vCPU-minutes.", "A calculation may also rest on runs that weren't added for it."]}}